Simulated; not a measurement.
{"reaction": "W(CH3O)Cl5 + CH3OH → W(CH3O)2Cl4 + HCl", "what": "Protolysis in the gas: the CH3O of CH3OH takes the place of Cl on W, and that leaves with its H.", "about": "One reaction of two uncharged molecules in the gas. The first is a precursor for atomic layer or chemical vapour deposition, a fragment of one or the product of its earlier exchanges, and the other a co-reactant, etchant, by-product or radical that it may meet. Such reactions run where doses overlap, and are only analogues of those on a surface. The reaction was listed by rule, so the same pair may react faster in another way, and its molecules may never have been made. Each is taken as a monomer, though some, such as BH3 and many of Al's, dimerise. Formulas show which atoms are joined, and no multiple bonds.", "method": {"program": "PySCF 2.15.1, in Gaussian basis sets with density fitting. Elements beyond Kr have scalar-relativistic core potentials, and lighter ones no relativity.", "search": "The learned potential OrbMol-v2 searched each molecule's shapes, conformers and spins. It sought the path from random guesses with the bonds half made, and by drawing the free molecules together, and followed each saddle down on both sides. Isomers of one complex are taken to interconvert freely.", "structures": "The lowest few forms of each molecule and the lowest path's saddles were relaxed in ωB97X-D3(BJ), in def2-TZVP with def2-SVP on C and H. So were that path's intermediates, and the reactants' complex and the deepest one where the potential binds them by over 34 kJ/mol, in one whole spin. That functional also gave the harmonic vibrations (by finite differences), the dipoles, the Mayer bond orders and the Hirshfeld charges, whose free atoms are spherical, spin-restricted Hartree–Fock ones. A structure that is marked as repeated is ωB97X-V's instead, as are its vibrations.", "energies": "Single points on those structures in def2-TZVPD, with no counterpoise correction. ωB97M-V is the main method, and each molecule has the spin that is lowest in it. Open shells are unrestricted, and so is a singlet saddle, pair's complex or molecule with a partly filled d shell, where ωB97X-D3(BJ) finds that lower. Those states were tested for stability only in that functional, from which the others start. The d⁰ molecules of Cr, Ru and Os were tested too, unless a doubt says otherwise, but are taken as open shells only where all four functionals prefer that by 8 kJ/mol or more, since exact exchange favours it. Other singlet molecules are restricted and untested. r²SCAN has no exact exchange, and usually puts barriers too low. Spin–orbit coupling is left out, but for the levels of free O, OH and halogen atoms, which are from separate first-order PBE0 runs in our DFT code.", "CCSD(T)": "On restricted Hartree–Fock orbitals with a frozen core, in def2-TZVPP, plus MP2's change on going to def2-QZVPP. It isn't extrapolated to a complete basis. Transition metals' outer s and p shells, and the d shells of Ga to Br and In to I, are correlated in these valence bases with no counterpoise correction, which overbinds their saddles and complexes (by up to 26 kJ/mol, or 39%, in a few tests in MP2).", "thermal_terms": "Ideal gases at 1 bar, of rigid rotors with unscaled harmonic vibrations, each in one conformer. The entropy of modes under about 100 cm⁻¹ is damped by Grimme's formula. All the methods share these terms.", "rates": "Transition-state theory from the free reactants over each saddle, with Eckart's tunnelling. That is in series with their meeting, as hard spheres 5 Å across, and with the products' parting, by detailed balance with such a meeting (or for a single product, with its falling apart at kT/h). They're forward rates, in the limit of high pressure, with any complex in a steady state. An error of 10 kJ/mol changes one eightfold at 300 °C. The shared entropies' error can be tenfold too, and isn't in the spread."}, "known_errors": ["Against measurements on small molecules, ωB97M-V missed three of our five marks. Its reaction enthalpies are off by 7 kJ/mol on average (8%) in 27 cases with no transition metal, which passed, and by 20 (24%) in 14 with one, which missed. Its 16 rates of abstraction are off threefold on average, which passed. Its 12 other rates are off twentyfold, and their changes between like cases by 106%, which missed. The worst are its only two of transition metals: Ti(NMe2)4 with NH3 is ten million times too slow, for no known reason, and Fe(CO)4 with H2, which changes spin, 20,000 times too fast. Its 20 activation energies are off by 7 kJ/mol (42%), which missed. In that order CCSD(T), which lacks that Ti case, is off by 6%, 16%, elevenfold, eightfold and 21%. Four more cases have no calculated rate. Nearly all the rates are of silanes and germanes, and none is of Mo, W, Ru, Rh or Ir, nor of an exchange between centres, a silylation, an addition to an oxo or a transfer of O.", "In 47 random cases with a rate, most of them small, a separate search from other random starts gave one over ten times higher in 1 (2%), by 300,000 times, and over ten times lower in 2.", "DFT refines only the potential's lowest saddle for a stage, unless that fails. "], "molecules": {"W(CH3O)Cl5": {"spin": "singlet", "reacting_bonds": ["W–Cl 2.28 Å, order 1.13"], "charges_e": ["W +0.62"], "dipole_D": 4.07, "symmetry_number": 1}, "CH3OH": {"spin": "singlet", "reacting_bonds": ["H–O 0.96 Å, order 0.98"], "dipole_D": 1.78, "symmetry_number": 1}, "W(CH3O)2Cl4": {"search": "This form is from a further search, which made its ligands change places. It's 6 kJ/mol under the first search's in ωB97M-V, from which the path was sought.", "spin": "singlet", "reacting_bonds": ["W–O 1.82 Å, order 1.29"], "charges_e": ["W +0.67"], "dipole_D": 1.73, "symmetry_number": 2}, "HCl": {"spin": "singlet", "reacting_bonds": ["H–Cl 1.28 Å, order 0.99"], "dipole_D": 1.26, "symmetry_number": 1}}, "reaction_enthalpy_at_298_K_kJ_mol": {"ωB97M-V": -63.9, "PW6B95-D3(BJ)": -55.8, "PBE0-D3(BJ)": -54.5, "r²SCAN-D4": -60.4, "CCSD(T)": -66.2, "range": "11.7 kJ/mol, 19% of their mean size", "signs": "agree"}, "of_which_zero_point_kJ_mol": -7.8, "reaction_entropy_at_298_K_J_mol_K": -32.1, "ωB97M-V_reaction_free_energy_at_1_bar_kJ_mol": {"100 °C": -51.8, "200 °C": -48.6, "300 °C": -45.5, "400 °C": -42.6}, "paths": [{"whole_spin": "singlet", "tries": 176, "path": "The lowest found. A lower one may exist.", "stages": [{"repeated": "So it was repeated in ωB97X-V, which gave any structure and vibrations here. ", "saddle_between": "the reactants' complex and the products' complex, by descents on the potential, whose saddle is like this one", "imaginary_mode_cm-1": "170i", "enthalpy_over_the_free_reactants_at_298_K_kJ_mol": {"ωB97M-V": 55.5, "PW6B95-D3(BJ)": 62.4, "PBE0-D3(BJ)": 60.3, "r²SCAN-D4": 53.3, "range": "9.1 kJ/mol, 16% of their mean size", "signs": "agree"}, "of_which_zero_point_kJ_mol": 0.1, "entropy_at_298_K_J_mol_K": -179.5, "parting": ["W–Cl 3.12 Å, order 0.40", "H–O 1.07 Å, order 0.64"], "forming": ["W–O 2.13 Å, order 0.56", "H–Cl 1.70 Å, order 0.36"], "charge_on_the_first_reactants_atoms_e": -0.1, "structure_Å": "W 0.00 0.00 0.00; C -2.13 -0.27 -2.23; H -2.85 -0.96 -1.76; H -2.64 0.58 -2.70; H -1.51 -0.81 -2.97; O -1.27 0.24 -1.24; Cl 1.25 -1.19 1.57; Cl 0.45 2.63 -1.62; Cl -1.46 -1.69 0.58; Cl 1.21 -1.01 -1.68; Cl -0.78 1.54 1.44; C 3.15 0.84 -0.02; H 3.34 0.79 -1.10; H 3.37 -0.12 0.45; H 3.76 1.64 0.44; O 1.77 1.17 0.22; H 1.47 1.96 -0.44"}]}], "rates": {"°C": [100, 200, 300, 400], "log10_rate_constant_cm3_per_molecule_and_s": {"ωB97M-V": [-23.6, -21.8, -20.6, -19.8], "PW6B95-D3(BJ)": [-24.6, -22.6, -21.3, -20.3], "PBE0-D3(BJ)": [-24.3, -22.4, -21.1, -20.2], "r²SCAN-D4": [-23.3, -21.6, -20.4, -19.6], "range": [1.3, 1.0, 0.9, 0.7]}, "ωB97M-V_log10_chance_per_collision": [-14.2, -12.5, -11.3, -10.5], "ωB97M-V_limited_at_300_°C_by": "a saddle", "ωB97M-V_tunnelling_factor_at_the_highest_saddle": [1.0, 1.0, 1.0, 1.0]}, "doubts": ["Some of these results are doubtful; see the notes after them."], "notes_on_the_results": {"doubts": ["On the potential the singlet saddle's descent towards the reactants stops in a strained form, about 24 kJ/mol over them. The way between the two wasn't sought, so the barrier may be higher."]}, "run_times": ["search over shapes, conformers and spins, with the learned potential OrbMol-v2, 4 runs (2 to 15 atoms): 10 to 83 s each on 4 vCPUs (AMD EPYC).", "ωB97X-D3(BJ) relaxations and vibrations, and single points in four functionals, in PySCF (11 atoms): 1,241 s on 8 vCPUs (AMD EPYC).", "ωB97X-D3(BJ) relaxations and vibrations, and single points in four functionals, in PySCF, 2 runs (2 to 6 atoms): 8 to 31 s each on 4 vCPUs (AMD EPYC).", "ωB97X-D3(BJ) relaxations and vibrations, and single points in four functionals, in PySCF, 2 runs (15 atoms): 1,452 to 1,604 s each on 16 vCPUs (AMD EPYC, Intel Xeon).", "search for a reaction's path, with the learned potential OrbMol-v2, 2 runs (17 atoms): 605 to 719 s each on 16 vCPUs (AMD EPYC).", "ωB97X-D3(BJ) saddle search and vibrations, and single points in four functionals, in PySCF (17 atoms): 11,987 s on 16 vCPUs (AMD EPYC).", "ωB97X-V saddle search and vibrations, and single points in four functionals, in PySCF (17 atoms): 2,542 s on 32 vCPUs (AMD EPYC).", "CCSD(T) in a triple-zeta basis, and MP2 in that and a quadruple-zeta one, in PySCF, 2 runs (11 to 15 atoms): 2,974 to 5,691 s each on 32 vCPUs (AMD EPYC).", "CCSD(T) in a triple-zeta basis, and MP2 in that and a quadruple-zeta one, in PySCF, 2 runs (2 to 6 atoms): 4 to 21 s each on 4 vCPUs (AMD EPYC).", "search for forms with the ligands in other places, with the learned potential OrbMol-v2 (15 atoms): 65 s on 4 vCPUs (AMD EPYC)."]}